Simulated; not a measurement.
{"series": "Adsorption of the hydrides of group 16 on TiN(111), with a full layer of NH in the places of the next N", "what_changes": "the element", "about": "These values are gathered from the members' own records, and the series may have further members that aren't given here. A pair of members is compared in the methods that have both. The methods disagree on it if two put it in opposite orders, each by more than any stated margin, and it's otherwise too close to tell if one is within that margin. Signs are counted likewise. A percentage is null where the mean size is within the margin. Agreement between methods doesn't show that they're right.", "quantities": [{"quantity": "adsorption energy, in eV", "methods_and_checks": ["Plane-wave PAW DFT, with one adsorbate in a periodic slab's cell. A learned potential proposed the poses, r²SCAN+rVV10 relaxed the best, and the other functionals took its lowest structure, which they relaxed again on metals and left as it was elsewhere, so another form may be lower in them. Each value is for the lowest structure found in which the adsorbate stays whole, counted from the clean slab and the free adsorbate, and is negative for binding. A member that reacted in every start, or in effect in its lowest structure, is missing. Reactions weren't searched for and no barrier was calculated, so a member with no remark on a lower product may be only metastable too. Members can also differ in their cell, as each one's coverage shows, and unlike surfaces in their slab's thickness and in how fully they're ended."], "members": [{"member": "H2O", "note": "1.1 per nm²; hydrogen-bonded; its class is unchecked against measurements", "r²SCAN+rVV10": -0.33, "rev-vdW-DF2": -0.26, "vdW-DF2": -0.24}, {"member": "H2S", "note": "1.1 per nm²; no bond to the surface; its class is unchecked against measurements", "r²SCAN+rVV10": -0.26, "rev-vdW-DF2": -0.22, "vdW-DF2": -0.21}, {"member": "H2Se", "note": "1.1 per nm²; no bond to the surface; its class is unchecked against measurements", "r²SCAN+rVV10": -0.26, "rev-vdW-DF2": -0.22, "vdW-DF2": -0.22}], "agreement": {"margin": 0.05, "all methods": {"on_each_member's_sign": {"agree": 3, "disagree": 0}, "on_each_pair's_order": {"agree": 0, "disagree": 0, "too_close_to_tell": 3}}, "rev-vdW-DF2 against r²SCAN+rVV10": {"on_each_member's_sign": {"agree": 3, "disagree": 0}, "on_each_pair's_order": {"agree": 0, "disagree": 0, "too_close_to_tell": 3}, "mean_difference": 0.05, "mean_absolute_difference_as_percent_of_the_mean_size": 17.6, "mean_absolute_difference_in_changes_between_members_as_percent_of_their_mean_size": null}, "vdW-DF2 against r²SCAN+rVV10": {"on_each_member's_sign": {"agree": 3, "disagree": 0}, "on_each_pair's_order": {"agree": 0, "disagree": 0, "too_close_to_tell": 3}, "mean_difference": 0.06, "mean_absolute_difference_as_percent_of_the_mean_size": 21.2, "mean_absolute_difference_in_changes_between_members_as_percent_of_their_mean_size": null}}}]}